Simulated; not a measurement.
{"series": "Interstitials at the coherent twin boundary on (1 1 1) in zinc-blende BAs", "what_changes": "the guest", "about": "These values are gathered from the members' own records, and the series may have further members that aren't given here. A pair of members is compared in the methods that have both. The methods disagree on it if two put it in opposite orders, each by more than any stated margin, and it's otherwise too close to tell if one is within that margin. Signs are counted likewise. A percentage is null where the mean size is within the margin. Agreement between methods doesn't show that they're right.", "quantities": [{"quantity": "the segregation energy on the lowest site found in the fault's own layers, in eV", "methods_and_checks": ["Each energy is against a site far from the fault, and is negative where the fault binds the guest. The fault is polar: in r²SCAN an electron's potential energy steps by −0.027 eV across it, as the height rises towards the cation face. So a positive guest lies 0.027 eV higher anywhere above the fault, until free carriers screen the step. Its energies are shifted to count from the crystal on the other side, with the repeated cell's own field taken out. Every method takes r²SCAN's step, so they agree more than they otherwise would. r²SCAN relaxed a member in the DFT code, with plane waves and PAW, and any other functional is a single point on that structure, scaled to its own volume but for HSE06 and TASK. No segregation energy has been checked against a measurement."], "members": [{"member": "interstitial H, at a charge of +1", "r2SCAN": -0.089, "HSE06": -0.068, "PBEsol": -0.076}, {"member": "interstitial Na, at a charge of +1", "r2SCAN": -0.699, "HSE06": -0.679, "PBEsol": -0.679}], "agreement": {"margin": 0.01, "all methods": {"on_each_member's_sign": {"agree": 2, "disagree": 0}, "on_each_pair's_order": {"agree": 1, "disagree": 0}}, "HSE06 against r2SCAN": {"on_each_member's_sign": {"agree": 2, "disagree": 0}, "on_each_pair's_order": {"agree": 1, "disagree": 0}, "mean_difference": 0.0205, "mean_absolute_difference_as_percent_of_the_mean_size": 5.2, "mean_absolute_difference_in_changes_between_members_as_percent_of_their_mean_size": 0.2}, "PBEsol against r2SCAN": {"on_each_member's_sign": {"agree": 2, "disagree": 0}, "on_each_pair's_order": {"agree": 1, "disagree": 0}, "mean_difference": 0.0165, "mean_absolute_difference_as_percent_of_the_mean_size": 4.2, "mean_absolute_difference_in_changes_between_members_as_percent_of_their_mean_size": 1.1}}}]}